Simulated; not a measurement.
{"reaction": "Ru(CO)4 + SiH2Cl2 → Ru(SiH2Cl)Cl(CO)4", "what": "Oxidative addition in the gas: the metal inserts into the Si–Cl bond of SiH2Cl2.", "about": "One reaction of two uncharged molecules in the gas. The first is a precursor for atomic layer or chemical vapour deposition, a fragment of one or the product of its earlier exchanges, and the other a co-reactant, etchant, by-product or radical that it may meet. Such reactions run where doses overlap, and are only analogues of those on a surface. The reaction was listed by rule, so the same pair may react faster in another way, and its molecules may never have been made. Each is taken as a monomer, though some, such as BH3 and many of Al's, dimerise. Formulas show which atoms are joined, and no multiple bonds.", "method": {"program": "PySCF 2.15.1, in Gaussian basis sets with density fitting. Elements beyond Kr have scalar-relativistic core potentials, and lighter ones no relativity.", "search": "The learned potential OrbMol-v2 searched each molecule's shapes, conformers and spins. It sought the path from random guesses with the bonds half made, and by drawing the free molecules together, and followed each saddle down on both sides. Isomers of one complex are taken to interconvert freely.", "structures": "The lowest few forms of each molecule and the lowest path's saddles were relaxed in ωB97X-D3(BJ), in def2-TZVP with def2-SVP on C and H. So were that path's intermediates, and the reactants' complex and the deepest one where the potential binds them by over 34 kJ/mol, in one whole spin. That functional also gave the harmonic vibrations (by finite differences), the dipoles, the Mayer bond orders and the Hirshfeld charges, whose free atoms are spherical, spin-restricted Hartree–Fock ones.", "energies": "Single points on those structures in def2-TZVPD, with no counterpoise correction. ωB97M-V is the main method, and each molecule has the spin that is lowest in it. Open shells are unrestricted, and so is a singlet saddle, pair's complex or molecule with a partly filled d shell, where ωB97X-D3(BJ) finds that lower. Those states were tested for stability only in that functional, from which the others start. The d⁰ molecules of Cr, Ru and Os were tested too, unless a doubt says otherwise, but are taken as open shells only where all four functionals prefer that by 8 kJ/mol or more, since exact exchange favours it. Other singlet molecules are restricted and untested. r²SCAN has no exact exchange, and usually puts barriers too low. Spin–orbit coupling is left out, but for the levels of free O, OH and halogen atoms, which are from separate first-order PBE0 runs in our DFT code.", "CCSD(T)": "On restricted Hartree–Fock orbitals with a frozen core, in def2-TZVPP, plus MP2's change on going to def2-QZVPP. It isn't extrapolated to a complete basis. Transition metals' outer s and p shells, and the d shells of Ga to Br and In to I, are correlated in these valence bases with no counterpoise correction, which overbinds their saddles and complexes (by up to 26 kJ/mol, or 39%, in a few tests in MP2).", "thermal_terms": "Ideal gases at 1 bar, of rigid rotors with unscaled harmonic vibrations, each in one conformer. The entropy of modes under about 100 cm⁻¹ is damped by Grimme's formula. All the methods share these terms.", "rates": "Transition-state theory from the free reactants over each saddle, with Eckart's tunnelling. That is in series with their meeting, as hard spheres 5 Å across, and with the products' parting, by detailed balance with such a meeting (or for a single product, with its falling apart at kT/h). They're forward rates, in the limit of high pressure, with any complex in a steady state. An error of 10 kJ/mol changes one eightfold at 300 °C. The shared entropies' error can be tenfold too, and isn't in the spread."}, "known_errors": ["Against measurements on small molecules, ωB97M-V missed three of our five marks. Its reaction enthalpies are off by 7 kJ/mol on average (8%) in 27 cases with no transition metal, which passed, and by 20 (24%) in 14 with one, which missed. Its 16 rates of abstraction are off threefold on average, which passed. Its 12 other rates are off twentyfold, and their changes between like cases by 106%, which missed. The worst are its only two of transition metals: Ti(NMe2)4 with NH3 is ten million times too slow, for no known reason, and Fe(CO)4 with H2, which changes spin, 20,000 times too fast. Its 20 activation energies are off by 7 kJ/mol (42%), which missed. In that order CCSD(T), which lacks that Ti case, is off by 6%, 16%, elevenfold, eightfold and 21%. Four more cases have no calculated rate. Nearly all the rates are of silanes and germanes, and none is of Mo, W, Ru, Rh or Ir, nor of an exchange between centres, a silylation, an addition to an oxo or a transfer of O.", "In 47 random cases with a rate, most of them small, a separate search from other random starts gave one over ten times higher in 1 (2%), by 300,000 times, and over ten times lower in 2.", "DFT refines only the potential's lowest saddle for a stage, unless that fails. "], "molecules": {"Ru(CO)4": {"spin": "singlet", "charges_e": ["Ru +0.13"], "dipole_D": 1.3, "symmetry_number": 2}, "SiH2Cl2": {"spin": "singlet", "reacting_bonds": ["Si–Cl 2.04 Å, order 1.18"], "charges_e": ["Si +0.35"], "dipole_D": 1.23, "symmetry_number": 2}, "Ru(SiH2Cl)Cl(CO)4": {"spin": "singlet", "reacting_bonds": ["Ru–Si 2.41 Å, order 0.76", "Ru–Cl 2.40 Å, order 0.89"], "charges_e": ["Ru +0.22"], "dipole_D": 3.99, "symmetry_number": 1}}, "the_parted_bond_in_the_product": "Si–Cl 2.99 Å, order 0.08", "reaction_enthalpy_at_298_K_kJ_mol": {"ωB97M-V": -108.9, "PW6B95-D3(BJ)": -83.0, "PBE0-D3(BJ)": -89.1, "r²SCAN-D4": -81.7, "CCSD(T)": -97.8, "range": "27.2 kJ/mol, 30% of their mean size", "signs": "agree"}, "of_which_zero_point_kJ_mol": 5.9, "reaction_entropy_at_298_K_J_mol_K": -177.5, "ωB97M-V_reaction_free_energy_at_1_bar_kJ_mol": {"100 °C": -42.0, "200 °C": -23.5, "300 °C": -5.2, "400 °C": 13.1}, "paths": [{"whole_spin": "singlet", "tries": 192, "path": "The lowest found. A lower one may exist.", "stages": [{"saddle_between": "the reactants' complex and the product, by descents in DFT", "imaginary_mode_cm-1": "134i", "enthalpy_over_the_free_reactants_at_298_K_kJ_mol": {"ωB97M-V": -10.9, "PW6B95-D3(BJ)": 2.1, "PBE0-D3(BJ)": -3.6, "r²SCAN-D4": -1.5, "CCSD(T)": -1.9, "range": "13.0 kJ/mol, of values near zero", "signs": "differ"}, "of_which_zero_point_kJ_mol": 3.2, "entropy_at_298_K_J_mol_K": -180.3, "parting": ["Si–Cl 2.23 Å, order 0.74"], "forming": ["Ru–Si 2.63 Å, order 0.48", "Ru–Cl 2.46 Å, order 0.57"], "charge_on_the_first_reactants_atoms_e": 0.21, "structure_Å": "Ru 0.00 0.00 0.00; C 1.10 0.76 1.43; O 1.75 1.16 2.26; C 1.28 0.57 -1.25; O 2.06 0.92 -2.01; C -0.85 -1.05 -1.41; O -1.33 -1.69 -2.21; C -1.42 1.41 0.09; O -2.17 2.26 0.05; Cl 1.62 -3.80 1.96; Si 1.25 -2.24 0.59; H 0.96 -2.98 -0.65; H 2.59 -1.62 0.68; Cl -0.69 -1.75 1.58"}], "lowest_complexes_found": [{"what": "the reactants' complex", "enthalpy_over_the_free_reactants_at_298_K_kJ_mol": {"ωB97M-V": -32.5, "PW6B95-D3(BJ)": -24.6, "PBE0-D3(BJ)": -30.3, "r²SCAN-D4": -28.1, "range": "7.9 kJ/mol, 27% of their mean size", "signs": "agree"}, "entropy_at_298_K_J_mol_K": -161.3, "parting": ["Si–Cl 2.07 Å, order 1.04"], "forming": ["Ru–Si 3.44 Å, order 0.04", "Ru–Cl 2.62 Å, order 0.33"], "charge_on_the_first_reactants_atoms_e": -0.1}]}], "rates": {"°C": [100, 200, 300, 400], "log10_rate_constant_cm3_per_molecule_and_s": {"ωB97M-V": [-14.4, -14.6, -14.7, -14.7], "PW6B95-D3(BJ)": [-16.2, -16.0, -15.9, -15.7], "PBE0-D3(BJ)": [-15.4, -15.4, -15.3, -15.3], "r²SCAN-D4": [-15.7, -15.6, -15.5, -15.5], "CCSD(T)": [-15.6, -15.6, -15.5, -15.4], "range": [1.8, 1.4, 1.2, 1.0]}, "ωB97M-V_log10_chance_per_collision": [-4.8, -5.1, -5.2, -5.3], "ωB97M-V_limited_at_300_°C_by": "a saddle", "ωB97M-V_tunnelling_factor_at_the_highest_saddle": [1.0, 1.0, 1.0, 1.0]}, "doubts": ["A single product has to lose its energy in collisions, so at a reactor's low pressure the rate can be far lower, or the product may fall apart in another way.", "Some of these results are doubtful; see the notes after them."], "notes_on_the_results": {"doubts": ["Its highest saddle lies below the free reactants in electronic energy, where transition-state theory overstates the rate. No barrier was sought on the way into the complex before it."]}, "run_times": ["search over shapes, conformers and spins, with the learned potential OrbMol-v2, 3 runs (5 to 14 atoms): 13 to 125 s each on 4 vCPUs (AMD EPYC, Intel Xeon).", "ωB97X-D3(BJ) relaxations and vibrations, and single points in four functionals, in PySCF (9 atoms): 677 s on 8 vCPUs (AMD EPYC).", "ωB97X-D3(BJ) relaxations and vibrations, and single points in four functionals, in PySCF (5 atoms): 66 s on 4 vCPUs (AMD EPYC).", "ωB97X-D3(BJ) relaxations and vibrations, and single points in four functionals, in PySCF, 2 runs (14 atoms): 2,198 to 3,528 s each on 16 vCPUs (AMD EPYC).", "search for a reaction's path, with the learned potential OrbMol-v2, 2 runs (14 atoms): 326 to 730 s each on 16 vCPUs (AMD EPYC).", "ωB97X-D3(BJ) saddle search and vibrations, and single points in four functionals, in PySCF (14 atoms): 4,043 s on 16 vCPUs (Intel Xeon).", "ωB97X-D3(BJ) relaxation of a complex, its vibrations, and single points in four functionals, in PySCF (14 atoms): 1,708 s on 16 vCPUs (Intel Xeon).", "CCSD(T) in a triple-zeta basis, and MP2 in that and a quadruple-zeta one, in PySCF, 2 runs (14 atoms): 8,334 to 9,047 s each on 32 vCPUs (AMD EPYC, Intel Xeon).", "CCSD(T) in a triple-zeta basis, and MP2 in that and a quadruple-zeta one, in PySCF (9 atoms): 1,792 s on 16 vCPUs (AMD EPYC).", "CCSD(T) in a triple-zeta basis, and MP2 in that and a quadruple-zeta one, in PySCF (5 atoms): 63 s on 4 vCPUs (AMD EPYC)."]}